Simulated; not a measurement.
{"film": "amorphous In–Zn oxide (In:Zn = 1:2)", "defect": "one Cl in place of an O", "series": "Cl atoms in place of O in amorphous In–Zn oxide (In:Zn = 1:2), from site to site", "method": "Plane-wave PAW DFT in our DFT code, at the one k-point (¼, ¼, ¼) and at the film's own fixed lattice. r²SCAN found the structures, with the middle of a smooth cutoff at 330 eV in the searches and then at 540 eV. HSE06, DD-PBE0 and HISS are single points at those structures, at 510 eV. DD-PBE0 has 1/ε∞ = 0.249 of exact exchange, by the film's calculated ε∞, and HISS is a double range-separated hybrid. An even number of electrons was relaxed without spin, and then tested for a lower magnetic state in r²SCAN, but not in the hybrids. \"HSE06, relaxed\" is no single point, but has each structure converged again in HSE06. At each charge DFT relaxed starting structures about the site. Where a first round of those gave a form of the wanted sort, with an even number of electrons, a learned potential proposed more. The lowest form of that sort was taken, which needn't be the lowest in the cell. Where hops were searched, it then settled, step by step, into any lower minimum that it reaches with its charge kept, either over less than 0.2 eV or, if that minimum is no hop away, by a way no higher than its lowest hop. The film wasn't annealed about it. At +1 it's the ion Cl⁻ at the chosen O's site, or within 2.5 Å of it. At −1, r²SCAN searched for a form that traps two further electrons on metals, of which one lies within 4.2 Å of that site or of the ion. Where there is none, or the level (+1/−1) lies over the conduction edge, it's a shallow donor as far as this search shows, and any such trap is at most metastable. Its starts had the ion at or beside its site, so that form and level are for an ion that has had no time to diffuse away. Parting into a neutral vacancy and a distant ion is often lower, and is estimated apart, where both were calculated. That adds the vacancy's formation energy to that of the added ion that is its cell's lowest in r²SCAN, with no interaction or barrier. Charge 0 wasn't searched, since all three traps of one electron that we tested gave it to the band in a larger cell. A hop moves the defect by over 1.5 Å, or changes which anions are bonded to each other. It keeps its charge all the way, and in r²SCAN has a barrier back of at least 0.15 eV. Ways on which the charge leaves for a band weren't aimed at, and don't count. A move of under 2.5 Å counts only if the ion both loses a metal and gains one. Changing places with an O was hardly searched. A hop may only cross the void that it's in, and leaving that can take several times as much, so the lowest doesn't show how mobile it is. Its hops were aimed at places between the film's atoms. Most leave its own site vacant, though an O may move in. Those by way of a second vacancy, which may be far lower, weren't searched. A hop's barrier is r²SCAN's highest saddle over the start, with no zero-point energy or correction for images. Where it has several, those within 0.1 eV of that one were tested too, and some lower ones, as where its prefactor is large. Its rate adds the waiting time over any of them that lengthens the wait by a quarter or more in some method. An untested one may still be the slowest. A rate is along that one way, and counts no time in any minimum but the start. A hop's end may fall further. A single hop may be undone, so these aren't the activation energies of diffusion. Climbing-image nudged elastic bands (NEBs) ran towards the likeliest neighbouring minima. A saddle was sought at each hump, and any that converged was relaxed down both sides, until saddles, or NEBs with no hump, joined the two ends, or a few rounds had run. The lowest hops found are given, with each sort of end in turn. Rates are from harmonic transition-state theory with quantum modes and no thermal expansion, times Skodje and Truhlar's tunnelling factor for a parabolic barrier. A prefactor is one saddle's rate divided by exp(−barrier/kT), so it includes the zero-point energy, which the barrier leaves out. Every method's rate has r²SCAN's prefactor, in which any other mode within 15 cm⁻¹ of zero counts as 15. The modes are the whole cell's, at the lower cutoff. Structures and charges are r²SCAN's. A way that was still unjoined after a few rounds of NEBs was dropped, unless those put it under every joined hop, in which case more were run. In, Ga and Zn count as bonded to O, F or N within 2.65, 2.35 and 2.5 Å, and to Cl within 0.35 more. Two anions are bonded within 2.1 Å, or 2.3 with Cl. A metal's count of O leaves out an added O₂. Its bond to O is broken or made if it passes that length by 0.15 Å on both sides.", "film's_making": "The film is modelled by 7 cubic, periodic and stoichiometric cells of 156 atoms, with no surface and no hydrogen of their own. A learned potential cooled each from a melt, at 10 K/ps from 1,900 to 700 K, at no pressure. 1 more of this film's cells was dropped for beginning to crystallise. r²SCAN relaxed the cells to zero pressure, though a cube keeps a shear stress of about 1 GPa, and aged them: it put a vacancy (neutral, and +2) or a proton at each O, or a hydride beside each metal atom, relaxed, undid that and relaxed again, and kept any form that was over 0.04 eV lower with no O–O or metal–metal bond. A wider search can still find lower ones. A sputtered or ALD film isn't made so, and its structure may differ.", "known_errors": "At 14 sites of seven such defects in two compositions, r²SCAN's search was repeated with about twice the starts and paths. Two, of F and Cl in an O's place, found lower starts and hadn't ended. Of the others' 14 lowest barriers, eight stayed within 0.05 eV, and six fell, by 3 to 23%, so a lower hop is often missed. Converged again in cells four times as large, in r²SCAN at the lower cutoff, 13 barriers moved by 0.06 eV (root mean square; 4% of their mean), and one of them by about 20%. Another, which moves 26 atoms, didn't converge there. At the same structures, 94 r²SCAN barriers, none of them O₂'s, differed in VASP by 0.05 eV (root mean square; 4% of their mean), and the oxide ion's by 9%. Against the RPA at the same structures, 131 barriers of F, Cl, N₂ and the oxide ion differed by 8% in r²SCAN, 4% in HSE06, 5% in DD-PBE0 and 14% in HISS (root mean squares, over their mean of 1.3 eV). These defects' prefactors weren't tested, and nor was the harmonic approximation.", "lab_check": "We know of no measured barrier or rate that is surely this defect's, so these values are unchecked.", "cell": {"atoms": "In24 Zn48 O84", "side_Å": 12.48, "film's_density_g/cm³": 6.17}, "site": "cell 4, site 146 (In2Zn), an O that was chosen at random, apart from its cell's others", "charges": [{"charge": "+1", "start": {"it_is": "a chloride ion", "its_anions": [{"atom": "Cl", "its_metals_(and_how_many_O_each_has)": "Zn at 2.32 Å (3 O), In at 2.47 Å (3 O), In at 2.90 Å (5 O)", "Bader_charge_e": -0.62}]}, "search": "18 relaxations at neighbouring places, 18 NEBs and 12 saddles, some of which may be the same", "hops": [{"hop": "Cl moves to another place", "its_move_Å": 3.17, "its_metals": {"kept": "none", "lost": "In2Zn", "gained": "InZn3"}, "from_its_site_at_the_start_and_the_end_Å": [1.3, 4.2], "an_O_ends_within_1_Å_of_where_it_was": false, "saddles_on_the_way": 2, "film's_change": {"furthest_move": "Cl by 3.17 Å", "move_over_0.5_Å": "1 Cl, 3 O, 2 Zn and 1 In", "bonds_broken": "1 In–O and 2 Zn–O", "bonds_made": "3 In–O and 1 Zn–O"}, "saddle": {"its_unstable_mode_moves_most": "Cl", "its_anions": [{"atom": "Cl", "its_metals_(and_how_many_O_each_has)": "Zn at 2.32 Å (3 O), Zn at 2.59 Å (4 O), Zn at 2.71 Å (4 O)", "Bader_charge_e": -0.68}], "atoms_within_3.5_Å_of_the_moving_Cl_xyz": "Cl 0.00 0.00 0.00; Zn -2.16 -0.52 -0.67; Zn 2.39 -0.98 0.23; O -2.46 0.92 0.62; Zn -0.44 -2.61 0.55; O 1.25 -2.38 -0.58; O 2.55 0.61 -0.86; O 0.46 2.55 1.18; Zn -1.37 2.65 0.53; O -1.66 -2.42 -0.96; Zn 1.81 1.36 -2.40; In 2.27 2.46 0.16; O 2.26 -1.26 2.20; O -1.32 -2.33 2.24", "imaginary_wavenumber_cm⁻¹": 109}, "end": {"it_is": "a chloride ion", "its_anions": [{"atom": "Cl", "its_metals_(and_how_many_O_each_has)": "Zn at 2.46 Å (4 O), Zn at 2.51 Å (4 O), Zn at 2.54 Å (3 O), In at 2.75 Å (5 O)", "Bader_charge_e": -0.65}]}, "end_over_the_start_eV": {"r²SCAN": 2.05, "HSE06": 2.16, "DD-PBE0": 2.16, "HISS": 2.38, "HSE06, relaxed": 2.14}, "barrier_eV": {"r²SCAN": 2.29, "HSE06": 2.41, "DD-PBE0": 2.41, "HISS": 2.65, "HSE06, relaxed": 2.4}, "barrier's_range_across_methods": {"eV": 0.36, "percent_of_their_mean": 15}, "zero-point_change_eV": -0.04, "rates": {"100 °C": {"prefactor_THz": 69.0, "log10_of_the_rate_per_second": {"r²SCAN": -17.1, "HSE06": -18.7, "DD-PBE0": -18.7, "HISS": -22.0, "HSE06, relaxed": -18.5}, "range_in_decades": 4.9}, "250 °C": {"prefactor_THz": 60.0, "log10_of_the_rate_per_second": {"r²SCAN": -8.3, "HSE06": -9.4, "DD-PBE0": -9.5, "HISS": -11.8, "HSE06, relaxed": -9.3}, "range_in_decades": 3.5}, "400 °C": {"prefactor_THz": 56.0, "log10_of_the_rate_per_second": {"r²SCAN": -3.4, "HSE06": -4.3, "DD-PBE0": -4.3, "HISS": -6.1, "HSE06, relaxed": -4.2}, "range_in_decades": 2.7}}}], "notes": ["r²SCAN's search also met a minimum 0.15 eV under the start, with the defect 3.2 Å away and 9 of the atoms moved by over 0.5 Å."]}], "note_on_the_runs": "A run of rough relaxations has up to four, with the time of all and the steps of the longest.", "run_times": ["rough r²SCAN relaxations of a search, in our DFT code, 5 runs (156 atoms): 663 to 1,112 s each on 4 vCPUs (AMD EPYC 9755, Intel Xeon).", "rough r²SCAN bands, with their saddles and descents, in our DFT code, 18 runs (156 atoms): 208 to 3,633 s each on 4 vCPUs (AMD EPYC, AMD EPYC 9755, Intel Xeon).", "r²SCAN saddle search and single point, in our DFT code (156 atoms): 268 s on 8 vCPUs (AMD EPYC 9755).", "single points in HSE06, DD-PBE0, HISS, with the search for lower states, in our DFT code, 2 runs (156 atoms): 38 to 50 s each on one H100.", "HSE06 saddle search and single point, in our DFT code (156 atoms): 25 s on one H100.", "r²SCAN relaxation and single point, in our DFT code (156 atoms): 274 s on 8 vCPUs (Intel Xeon 6975P-C).", "HSE06 relaxation and single point, in our DFT code (156 atoms): 21 s on one H100.", "the whole cell's rough r²SCAN force constants, by finite differences, in our DFT code, 2 runs (156 atoms): 144 to 150 s each on one H100."]}